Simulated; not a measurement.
{"series": "Selective deposition: each precursor on a layer of PhPO₃H₂ [phenylphosphonic acid] on amorphous HfO₂ with 6.7 OH per nm²", "what_changes": "the precursor", "about": "These values are gathered from the members' own records, and the series may have further members that aren't given here. A pair of members is compared in the methods that have both. The methods disagree on it if two put it in opposite orders, each by more than any stated margin, and it's otherwise too close to tell if one is within that margin. Signs are counted likewise. A percentage is null where the mean size is within the margin. Agreement between methods doesn't show that they're right.", "quantities": [{"quantity": "the whole precursor's adsorption energy on the full layer, in eV", "methods_and_checks": ["Plane-wave PAW DFT on slabs in the DFT code. Learned potentials proposed the structures, r²SCAN+rVV10 converged them, and any other method is a single point on those. Energies have no zero-point terms. Each member has the fastest of its searched reactions, by transition-state theory at 250 °C and 10 Pa, so the sort can change along the series. A product can fall back until its by-product leaves, or until a further step uses it up, which is assumed to take a second. An H atom that splits off an arriving molecule on a metal is assumed not to return. The layer is one packing in a small periodic cell, on an ideal slab, and a missing molecule repeats in every cell. A real layer has a range of gaps, and boundaries and dirt, and can spread aside to make room. A co-reactant can also change it, as by hydrolysing a silane's remaining ligands. So these numbers don't say whether a real film grows. No barrier in a layer has been checked against a measurement. Forty cases on layers were searched again, from another seed and with twice the effort. In r²SCAN+rVV10, 76 bound states moved by 0.06 eV on average (5% of the binding), and three were lower by 0.2 to 0.9 eV. 126 reactions' tops moved by 0.15 eV (13% of their mean distance from the gas's level): 12 were lower by 0.2 to 1.3 eV, and 14 higher by 0.2 to 1.0. So the fastest rate at 250 °C moved over a hundredfold on 17 of 75 faces. Both searches share their potentials and their rules for sites, and can miss the same path. These are calculated steps on ideal slabs, and no forecast of whether or where a film grows, even where the methods agree. A rule that we built on such steps called 22 of 50 published cases of selective deposition rightly (44%), where always saying “no selectivity” gets 25."], "members": [{"member": "Hf(NMe₂)₄ [tetrakis(dimethylamido)hafnium]", "r²SCAN+rVV10": -1.02, "rev-vdW-DF2": -0.83, "optB88-vdW": -1.29, "HSE06-D3(BJ)": -1.06, "ωB97M-V": -1.18}]}, {"quantity": "the energy of the fastest reaction's top on the full layer, from the reactants, in eV", "methods_and_checks": ["Plane-wave PAW DFT on slabs in the DFT code. Learned potentials proposed the structures, r²SCAN+rVV10 converged them, and any other method is a single point on those. Energies have no zero-point terms. Each member has the fastest of its searched reactions, by transition-state theory at 250 °C and 10 Pa, so the sort can change along the series. A product can fall back until its by-product leaves, or until a further step uses it up, which is assumed to take a second. An H atom that splits off an arriving molecule on a metal is assumed not to return. The layer is one packing in a small periodic cell, on an ideal slab, and a missing molecule repeats in every cell. A real layer has a range of gaps, and boundaries and dirt, and can spread aside to make room. A co-reactant can also change it, as by hydrolysing a silane's remaining ligands. So these numbers don't say whether a real film grows. No barrier in a layer has been checked against a measurement. Forty cases on layers were searched again, from another seed and with twice the effort. In r²SCAN+rVV10, 76 bound states moved by 0.06 eV on average (5% of the binding), and three were lower by 0.2 to 0.9 eV. 126 reactions' tops moved by 0.15 eV (13% of their mean distance from the gas's level): 12 were lower by 0.2 to 1.3 eV, and 14 higher by 0.2 to 1.0. So the fastest rate at 250 °C moved over a hundredfold on 17 of 75 faces. Both searches share their potentials and their rules for sites, and can miss the same path. These are calculated steps on ideal slabs, and no forecast of whether or where a film grows, even where the methods agree. A rule that we built on such steps called 22 of 50 published cases of selective deposition rightly (44%), where always saying “no selectivity” gets 25."], "members": [{"member": "Hf(NMe₂)₄ [tetrakis(dimethylamido)hafnium]", "note": "[C₆H₅O₃P]H* + Hf(NMe₂)₄ → [C₆H₅O₃P]Hf(NMe₂)₃* + HNMe₂, where the inhibitor's group is in square brackets. Its top is a constrained structure, and no saddle.", "r²SCAN+rVV10": 0.09, "rev-vdW-DF2": 0.31, "optB88-vdW": -0.2, "HSE06-D3(BJ)": 0.1, "ωB97M-V": -0.15}]}, {"quantity": "the whole precursor's adsorption energy on the layer with one molecule missing, in eV", "methods_and_checks": ["Plane-wave PAW DFT on slabs in the DFT code. Learned potentials proposed the structures, r²SCAN+rVV10 converged them, and any other method is a single point on those. Energies have no zero-point terms. Each member has the fastest of its searched reactions, by transition-state theory at 250 °C and 10 Pa, so the sort can change along the series. A product can fall back until its by-product leaves, or until a further step uses it up, which is assumed to take a second. An H atom that splits off an arriving molecule on a metal is assumed not to return. The layer is one packing in a small periodic cell, on an ideal slab, and a missing molecule repeats in every cell. A real layer has a range of gaps, and boundaries and dirt, and can spread aside to make room. A co-reactant can also change it, as by hydrolysing a silane's remaining ligands. So these numbers don't say whether a real film grows. No barrier in a layer has been checked against a measurement. Forty cases on layers were searched again, from another seed and with twice the effort. In r²SCAN+rVV10, 76 bound states moved by 0.06 eV on average (5% of the binding), and three were lower by 0.2 to 0.9 eV. 126 reactions' tops moved by 0.15 eV (13% of their mean distance from the gas's level): 12 were lower by 0.2 to 1.3 eV, and 14 higher by 0.2 to 1.0. So the fastest rate at 250 °C moved over a hundredfold on 17 of 75 faces. Both searches share their potentials and their rules for sites, and can miss the same path. These are calculated steps on ideal slabs, and no forecast of whether or where a film grows, even where the methods agree. A rule that we built on such steps called 22 of 50 published cases of selective deposition rightly (44%), where always saying “no selectivity” gets 25."], "members": [{"member": "Hf(NMe₂)₄ [tetrakis(dimethylamido)hafnium]", "r²SCAN+rVV10": -1.03, "rev-vdW-DF2": -0.85, "optB88-vdW": -1.31, "HSE06-D3(BJ)": -1.12, "ωB97M-V": -1.17}]}]}